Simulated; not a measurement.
{"material": "P4/mmm NbIr(110) on Fm-3m CaTe(100)", "family": "metals on semiconductors and insulators", "design": {"substrate": "CaTe", "film": "NbIr", "fit": 1}, "method": "One abrupt interface between two stoichiometric slabs in vacuum, at 0 K, with the film strained to the substrate. Indices are on the axes of each space group's standard setting. Each crystal was relaxed beforehand in r²SCAN+rVV10 in VASP. The learned potential PET-MAD ranked its faces and endings, and with D3 chose the arrangement, and but for magnetic metals and some other magnets set the film's thinning and inner displacements and each slab's far face, which DFT holds as they are. r²SCAN+rVV10 in our DFT code (PAW, 480 eV, dipole correction) relaxed up to 6 Å on each side of the interface, and the same atoms of each slab alone, for up to three pairs of endings. The values are those of the pair with the highest work of separation less the cost of its two cuts, which is the potential's less what the bare slabs gain in DFT. Band edges are those of the unstrained bulk crystals in HSE06, plus any spin–orbit shift from r²SCAN in VASP, lined up by the atoms' potentials in each slab's middle, and followed to the interface along any field there.", "check_against_measurements": {"summary": "The barriers were compared with published measurements on 249 pairs, whatever face was measured and with a pair's two barriers related by its measured gap, and were 0.45 eV off for electrons and 0.53 for holes (root mean square), with the largest misses on wide gaps. Their differences between two substrates under one metal beat predicting none, though for electrons only narrowly without the gaps of over 5 eV, but those between two metals on one substrate didn't: they were 0.44 eV off against 0.38, though 70% of those measured at 0.2 eV or more had the right sign. The works were compared with those of 62 pairs, mostly from liquid drops on ceramics or glass and then raised by 28% (the median by which the solid metals' calculated surface energies exceed their liquids' measured surface tensions), and were 0.76 J/m² too high on average, most of all on nitrides, SiC and diamond, and their differences were worse than predicting none (1.04 against 0.54 J/m²). The dipole is unchecked. Where two metals' barriers were calculated to differ by 0.65 eV or more, the measured difference was typically a third of that, so a ranking of metals is the calculation's, and may not hold in real contacts. The 25 electron barriers that were calculated at 0.6 eV or less, with 1.5 eV or more for holes, were 0.5 eV too low on average. About a fifth of the library was added after this comparison: most of its magnets, ordered alloys and semimetals, every crystal of over 24 atoms, and those with Pr, Nd or a noble gas. Eleven electron barriers with those metals, seven of them Cr's, were then 0.77 eV off, or 0.43 without Cr on BN, which was 2.2 eV too low. Three more were stopped unfinished.", "properties": {"electron barrier": {"bar": "missed, with an error in a change of substrate of 0.63 eV, against a bar of 0.40 and 1.31 for predicting no change", "least_change_taken_as_resolved": "0.65 eV"}, "hole barrier": {"bar": "missed, with an error in a change of substrate of 0.80 eV, against a bar of 0.40 and 1.71 for predicting no change", "least_change_taken_as_resolved": "0.8 eV"}}, "failed": {"a barrier's change between two metals on one substrate": "an error of 0.44 eV, against a bar of 0.40 and 0.38 for predicting no change", "work of separation": "an error in a change of 1.04 J/m², against a bar of 0.45 and 0.54 for predicting no change"}}, "known_limit": "Against measurements of liquid metals on crystals with a gap, this method's works of separation did worse than predicting no change. They are those of ideal, clean faces, and can be many times the measured ones, above all on diamond, SiC and nitrides. Our DFT code often warns that a k-mesh, which is shifted off Γ, lacks the crystal's symmetry. For 107 bulk crystals with that warning, the HSE06 gaps were within 0.1 eV of VASP's. Its effect on the slabs is untested.", "warnings": ["Nothing tests how far the two crystals would react in time, or whether this interface could be grown. Other faces, endings or oxygen contents can give very different values."], "substrate": {"formula": "CaTe", "space_group": "Fm-3m", "lattice_lengths_A": [6.36, 6.36, 6.36], "face": "(100)", "cells_in_the_ending": 1, "outer_planes_before_relaxing": "CaTe, CaTe at 3.2 Å", "on_the_relaxed_bare_face": "each element's outermost atom lies at a depth of 0.0 Å for Te and 0.2 Å for Ca", "hse06_gap_eV": 2.02, "r2scan_rvv10_gap_without_spin_orbit_coupling_eV": 1.9, "spin_orbit_coupling_included": true, "bare_ionisation_energy_eV": 4.67, "bare_electron_affinity_eV": 2.64}, "film": {"formula": "NbIr", "space_group": "P4/mmm", "lattice_lengths_A": [2.853, 2.853, 3.857], "face": "(110)", "cells_in_the_ending": 1, "outer_planes_before_relaxing": "NbIr, NbIr at 2.0 Å", "on_the_relaxed_bare_face": "each element's outermost atom lies at a depth of 0.0 Å for Nb and 0.1 Å for Ir", "note": "The lattice lengths are the unstrained crystal's, and the bare levels the strained film's.", "bare_work_function_eV": 4.68}, "fit": "5 cells of NbIr(110) on 4 of CaTe(100), with [2-21] along [011], in 80.9 Å² and 108 atoms; the film is strained by +4.3% and −0.3% in the plane and −2.6% along its normal", "values": {"electron_barrier_eV": 0.43, "hole_barrier_eV": 1.59, "work_of_separation_J_per_m2": 1.5, "shortest_distance_across_A": 2.77, "interface_dipole_eV": 1.61}, "standard_errors": {}, "definitions": {"electron_barrier_eV": "The substrate's conduction edge less the Fermi level.", "hole_barrier_eV": "The Fermi level less the substrate's valence edge.", "work_of_separation_J_per_m2": "The energy to part the interface into two relaxed slabs, with the film still strained.", "shortest_distance_across_A": "The shortest distance between an atom of the substrate and one of the film.", "interface_dipole_eV": "How far joining raises the film's levels against the substrate's, from where a common vacuum level puts them."}, "search": ["the learned potential PET-MAD, with D3's dispersion, relaxed 32 placings, and has a work of separation of 1.60 J/m² for this one", "CaTe ends, before relaxing and in one cell of its face, in CaTe, CaTe at 3.2 Å", "NbIr ends, before relaxing and in one cell of its face, in NbIr, NbIr at 2.0 Å", "NbIr's (110) is (100) on the fcc-like axes that are often used for it"], "other_endings": [], "bonding": "shortest distance across 2.77 Å (Ir–Te, the film's atom first); contacts within 1.17 times their covalent radii and 0.7 Å of both atoms' shortest: Ir–Te 4.9 per nm² at 2.77–2.79 Å, Ir–Ca 6.2 per nm² at 2.77–3.22 Å, Nb–Te 4.9 per nm² at 2.93–2.95 Å, Nb–Ca 6.2 per nm² at 3.05–3.38 Å", "structure": {"cell_A": [[8.994, 0.0, 0.0], [0.0, 8.994, 0.0], [0.0, 0.0, 43.2]], "symbols": "Ca Te Ca Te Ca Te Ca Te Ca Te Ca Te Ca Te Ca Te Ca Te Ca Te Ca Te Ca Te Ca Te Ca Te Ca Te Ca Te Ca Te Ca Te Ca Te Ca Te Ca Te Ca Te Ca Te Ca Te Nb Ir Nb Ir Nb Ir Nb Ir Nb Ir Nb Ir Nb Ir Nb Ir Nb Ir Nb Ir Nb Ir Nb Ir Nb Ir Nb Ir Nb Ir Nb Ir Nb Ir Nb Ir Nb Ir Nb Ir Nb Ir Nb Ir Nb Ir Nb Ir Nb Ir Nb Ir Nb Ir Nb Ir Nb Ir Nb Ir", "substrate_atoms": 48, "positions_from_the_learned_potential_A": [[2.25, 2.25, 7.6], [0.0, 8.99, 7.44], [0.01, 0.0, 10.64], [2.25, 2.25, 10.69], [2.25, 2.25, 13.85], [0.0, 0.0, 13.85], [0.0, 0.0, 17.03], [2.25, 2.25, 17.03], [2.24, 2.25, 20.18], [8.99, 8.99, 20.21], [8.99, 8.99, 23.35], [2.22, 2.18, 23.45], [2.25, 6.74, 7.6], [0.0, 4.5, 7.44], [0.01, 4.5, 10.64], [2.25, 6.75, 10.69], [2.25, 6.75, 13.85], [0.0, 4.5, 13.85], [0.0, 4.5, 17.03], [2.25, 6.75, 17.03], [2.25, 6.73, 20.18], [8.99, 4.5, 20.2], [8.99, 4.5, 23.35], [2.3, 6.72, 23.43], [6.75, 2.25, 7.6], [4.5, 8.99, 7.44], [4.5, 0.0, 10.64], [6.75, 2.25, 10.69], [6.75, 2.25, 13.85], [4.5, 0.0, 13.85], [4.5, 0.0, 17.03], [6.75, 2.25, 17.03], [6.74, 2.27, 20.18], [4.5, 0.0, 20.15], [4.48, 0.0, 23.19], [6.69, 2.27, 23.43], [6.75, 6.74, 7.6], [4.5, 4.5, 7.44], [4.5, 4.5, 10.64], [6.75, 6.75, 10.69], [6.75, 6.75, 13.85], [4.5, 4.5, 13.85], [4.5, 4.5, 17.03], [6.75, 6.75, 17.03], [6.75, 6.74, 20.18], [4.49, 4.5, 20.25], [4.49, 4.49, 23.44], [6.75, 6.81, 23.45], [8.1, 6.3, 35.76], [0.02, 0.0, 35.74], [0.91, 7.19, 33.81], [7.21, 8.09, 33.88], [8.1, 6.3, 31.87], [0.01, 8.99, 31.86], [0.9, 7.21, 29.88], [7.19, 8.09, 29.9], [8.07, 6.34, 28.0], [0.01, 0.0, 27.84], [0.93, 7.1, 25.97], [7.3, 8.07, 25.91], [4.5, 4.5, 35.76], [5.42, 7.2, 35.74], [6.3, 5.39, 33.81], [3.61, 6.3, 33.88], [4.5, 4.5, 31.87], [5.4, 7.19, 31.86], [6.28, 5.38, 29.89], [3.62, 6.3, 29.89], [4.5, 4.49, 27.87], [5.41, 7.13, 27.83], [6.45, 5.38, 25.99], [3.6, 6.33, 25.91], [0.91, 2.7, 35.76], [1.82, 5.4, 35.74], [2.7, 3.6, 33.81], [0.01, 4.5, 33.88], [0.9, 2.7, 31.87], [1.8, 5.39, 31.86], [2.73, 3.61, 29.88], [0.01, 4.49, 29.88], [0.94, 2.65, 28.0], [1.85, 5.43, 27.9], [2.53, 3.61, 26.0], [0.01, 4.51, 26.12], [6.3, 0.91, 35.76], [7.22, 3.6, 35.74], [8.1, 1.8, 33.81], [5.41, 2.7, 33.88], [6.3, 0.9, 31.87], [7.2, 3.59, 31.86], [8.1, 1.78, 29.87], [5.39, 2.68, 29.89], [6.36, 0.87, 27.93], [7.16, 3.56, 27.9], [8.09, 1.94, 25.96], [5.42, 2.66, 25.91], [2.71, 8.1, 35.76], [3.62, 1.8, 35.74], [4.5, 8.99, 33.81], [1.81, 0.9, 33.88], [2.7, 8.09, 31.87], [3.6, 1.8, 31.86], [4.5, 8.99, 29.84], [1.82, 0.9, 29.9], [2.66, 8.12, 27.95], [3.61, 1.85, 27.83], [4.5, 0.0, 26.23], [1.73, 0.9, 25.91]], "relaxed_positions_A": [[2.25, 2.25, 7.6], [0.0, 8.99, 7.44], [0.01, 0.0, 10.64], [2.25, 2.25, 10.69], [2.25, 2.25, 13.85], [0.0, 0.0, 13.85], [0.0, 0.0, 17.03], [2.25, 2.25, 17.03], [2.24, 2.25, 20.22], [8.99, 8.99, 20.19], [9.0, 8.99, 23.33], [2.25, 2.18, 23.49], [2.25, 6.74, 7.6], [0.0, 4.5, 7.44], [0.01, 4.5, 10.64], [2.25, 6.75, 10.69], [2.25, 6.75, 13.85], [0.0, 4.5, 13.85], [0.0, 4.5, 17.03], [2.25, 6.75, 17.03], [2.25, 6.73, 20.21], [8.99, 4.5, 20.18], [8.99, 4.5, 23.33], [2.31, 6.74, 23.44], [6.75, 2.25, 7.6], [4.5, 8.99, 7.44], [4.5, 0.0, 10.64], [6.75, 2.25, 10.69], [6.75, 2.25, 13.85], [4.5, 0.0, 13.85], [4.5, 0.0, 17.03], [6.75, 2.25, 17.03], [6.74, 2.26, 20.21], [4.5, 0.0, 20.13], [4.49, 0.0, 23.16], [6.69, 2.25, 23.44], [6.75, 6.74, 7.6], [4.5, 4.5, 7.44], [4.5, 4.5, 10.64], [6.75, 6.75, 10.69], [6.75, 6.75, 13.85], [4.5, 4.5, 13.85], [4.5, 4.5, 17.03], [6.75, 6.75, 17.03], [6.75, 6.74, 20.22], [4.5, 4.5, 20.23], [4.5, 4.49, 23.43], [6.74, 6.82, 23.49], [8.1, 6.3, 35.74], [0.02, 0.0, 35.72], [0.91, 7.19, 33.79], [7.21, 8.1, 33.86], [8.1, 6.3, 31.85], [0.01, 8.99, 31.84], [0.91, 7.22, 29.85], [7.19, 8.1, 29.87], [8.05, 6.33, 27.99], [0.01, 0.0, 27.84], [0.87, 7.07, 25.97], [7.3, 8.06, 25.89], [4.51, 4.5, 35.74], [5.42, 7.2, 35.72], [6.3, 5.4, 33.79], [3.61, 6.3, 33.86], [4.5, 4.5, 31.85], [5.4, 7.19, 31.84], [6.26, 5.37, 29.84], [3.61, 6.31, 29.87], [4.5, 4.5, 27.84], [5.38, 7.15, 27.84], [6.45, 5.33, 26.02], [3.58, 6.35, 25.89], [0.91, 2.7, 35.74], [1.82, 5.4, 35.72], [2.71, 3.6, 33.79], [0.01, 4.5, 33.86], [0.9, 2.7, 31.85], [1.81, 5.39, 31.84], [2.75, 3.63, 29.84], [0.01, 4.5, 29.85], [0.96, 2.67, 27.98], [1.83, 5.45, 27.9], [2.55, 3.66, 26.01], [0.0, 4.5, 26.11], [6.31, 0.91, 35.74], [7.22, 3.6, 35.72], [8.1, 1.8, 33.79], [5.41, 2.7, 33.86], [6.3, 0.9, 31.85], [7.2, 3.6, 31.84], [8.1, 1.77, 29.85], [5.39, 2.68, 29.87], [6.36, 0.84, 27.92], [7.18, 3.54, 27.9], [8.14, 1.94, 25.96], [5.43, 2.64, 25.89], [2.71, 8.1, 35.74], [3.62, 1.8, 35.72], [4.51, 8.99, 33.79], [1.81, 0.9, 33.86], [2.7, 8.1, 31.85], [3.61, 1.8, 31.84], [4.5, 8.99, 29.84], [1.82, 0.9, 29.87], [2.65, 8.15, 27.93], [3.63, 1.85, 27.84], [4.5, 0.0, 26.2], [1.71, 0.92, 25.89]], "largest_force_eV_per_A": 0.042}, "run_times": ["structure search with the learned potential PET-MAD and D3 (108 atoms): 193 s on 16 vCPUs (Intel Xeon).", "r²SCAN+rVV10 potentials and edges of a bulk crystal in our DFT code (2 atoms): 4 s on 16 vCPUs (AMD EPYC).", "HSE06 band edges of a bulk crystal in our DFT code (2 atoms): 4 s on 16 vCPUs (AMD EPYC).", "r²SCAN+rVV10 relaxation of a slab in our DFT code, 3 runs (48 to 108 atoms): 30 to 446 s each on 16 vCPUs (AMD EPYC).", "r²SCAN+rVV10 single point of a slab in our DFT code, 3 runs (48 to 108 atoms): 63 to 363 s each on 16 vCPUs (AMD EPYC, Intel Xeon)."]}